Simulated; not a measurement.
{"series": "Pairs of F on a site of O with a defect on a site of La in hexagonal La2O3, at the charge -2", "what_changes": "the partner", "about": "These values are gathered from the members' own records, and the series may have further members that aren't given here. A pair of members is compared in the methods that have both. The methods disagree on it if two put it in opposite orders, each by more than any stated margin, and it's otherwise too close to tell if one is within that margin. Signs are counted likewise. A percentage is null where the mean size is within the margin. Agreement between methods doesn't show that they're right.", "quantities": [{"quantity": "the relaxation volume with the Fermi level tied to the valence band's edge, in Å³", "methods_and_checks": ["Plane-wave PAW DFT, from supercells' stresses, with each method on its own lattice. Against measurements, and as a share of their mean size, HSE06 missed the volumes of 12 dopants in Si, Ge, GaAs and diamond by 20% on average, the pressure shifts of 16 levels in Si, Ge, GaAs and InP by 19%, and the traceless dipoles of 6 defects in Si and diamond by 26%, with every clear sign right. Most of those levels' shifts are largely the band's own. No other host was checked, and so no oxide or nitride."], "members": [{"member": "Sr on a site of La", "note": "In the search this pair lay above its separated parts at every Fermi level, so it isn't bound, and would last only while they can't move.", "HSE06": 7.6, "DD-r²SCAN": 6.1, "r²SCAN": 5.4}, {"member": "a vacancy of La", "HSE06": 9.1, "DD-r²SCAN": 7.1, "r²SCAN": 6.5}], "agreement": {"margin": 0.7, "all methods": {"on_each_member's_sign": {"agree": 2, "disagree": 0}, "on_each_pair's_order": {"agree": 1, "disagree": 0}}, "DD-r²SCAN against HSE06": {"on_each_member's_sign": {"agree": 2, "disagree": 0}, "on_each_pair's_order": {"agree": 1, "disagree": 0}, "mean_difference": -1.75, "mean_absolute_difference_as_percent_of_the_mean_size": 21.0, "mean_absolute_difference_in_changes_between_members_as_percent_of_their_mean_size": 33.3}, "r²SCAN against HSE06": {"on_each_member's_sign": {"agree": 2, "disagree": 0}, "on_each_pair's_order": {"agree": 1, "disagree": 0}, "mean_difference": -2.4, "mean_absolute_difference_as_percent_of_the_mean_size": 28.7, "mean_absolute_difference_in_changes_between_members_as_percent_of_their_mean_size": 26.7}}}]}